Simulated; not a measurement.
{"property": "nucleation of a metal on a surface: a small cluster, flat against heaped", "metal": "Au", "atoms": 5, "substrate": "β-Si₃N₄(10-10) with 4.5 NH₂ and 4.5 NH per nm²", "series": ["Au clusters on β-Si₃N₄(10-10) with 4.5 NH₂ and 4.5 NH per nm², by the number of atoms", "Clusters of 5 atoms on β-Si₃N₄(10-10) with 4.5 NH₂ and 4.5 NH per nm², by the metal", "Clusters of 5 Au atoms, by the substrate"], "slab": "The slab was cut from the bulk crystal, with six planes of Si. Its lowest layers are held at the bulk's places, and their cut bonds are capped with H. Its top was annealed with the learned potential PET-MAD-S 1.6, and r²SCAN+rVV10 then chose among several forms. Its cell has 120 atoms.", "method": "Plane-wave PAW DFT, with a dipole correction, a 2×2 k-mesh and 0.03 eV of Gaussian smearing, from which the energies are extrapolated to none. r²SCAN+rVV10 (cutoff 510 eV) chose the structures. PBEsol (510 eV) and rev-vdW-DF2 (510 eV) relaxed those again wherever they give a value, with no wider search. All are on r²SCAN+rVV10's lattice. In the DFT code each final energy had a search for lower electronic states with collinear spins, which doesn't try every magnetic order. There is no spin–orbit, zero-point or thermal term, and no vibrations were calculated. The free atom is in each method's lowest state, which needn't be the real atom's.", "search": "The learned potentials PET-MAD-S v1.6.0 and PET-OMat-S v1.0.0 (with D3) and a third one relaxed 550 random, grown and altered starts, and any that split or came within 4.3 Å of its periodic image was dropped. r²SCAN+rVV10 at 450 eV on a 1×1 k-mesh shifted off Γ began to relax 23 of their low structures, and went on with 7, of which 3 had the full settings. A potential also chose some of the relaxations' steps, but every structure here ends on DFT's own forces (at most 0.06 eV/Å, or 0.08 in the other relaxed methods).", "definitions": "A cluster is heaped if an atom sits on top of others, or stands over 1.2 Å above one and clearly further from the slab, so an upright one counts. Any other is called flat, and can be tilted, puckered or even three-dimensional. Either may be a saddle. One under which a bond of the slab has parted counts apart, as reacted. Reactions, alloying and defects weren't searched for. But for their difference, the energies are of the lower of flat and heaped, and a positive binding is a gain.", "known_errors": "This method missed our own marks against measurements. In r²SCAN+rVV10, dimers' binding on metals had a median error of 47% (0.09 eV; always guessing the measured median gives 34%), too strong in 6 of 14, with the right sign in 10 of 11 changes over 0.1 eV. Lone atoms' binding, nearly all on metals, had a median error of 26% (0.53 eV; always guessing the measured median gives 15%), too strong in 21 of 26, with the right sign in 48 of 62 changes over 0.1 eV. Whether the flat cluster of six is the lower gave the observed wetting in 50 of 59 pairs, and wrongly said 'wets' in 9 and 'does not wet' in 0, while guessing that metals alone are wetted gets 50. No nitride, silica or passivated face was among these. A search of twice the effort from another seed, on 25 random pairs of this sort, ended over 0.1 eV lower for 8 of 129 structures and as much higher for 1 (by at most 1.2 eV, or 11% of that one's binding against free atoms). It found 6 forms that the first hadn't, and missed 3. With a denser mesh (and a metal one layer thicker) or a wider sheet, the binding per atom of 12 clusters of four against free atoms moved by at most 0.09 eV (2%). Heaped less flat moved by at most 0.11 eV (10% of its mean size), but for one case whose new search missed the lowest heap, by 2.0 eV.", "doubts": ["Some of these results are doubtful; see the notes after them."], "energies_eV": {"heaped less flat, for the whole cluster (positive if flat is lower)": {"r²SCAN+rVV10": 0.22, "PBEsol": 0.24, "rev-vdW-DF2": 0.21}, "binding per atom, against lone adatoms": {"r²SCAN+rVV10": 1.25, "PBEsol": 1.36, "rev-vdW-DF2": 1.22}, "binding of the last atom, against a lone adatom": {"r²SCAN+rVV10": 0.84, "PBEsol": 1.02, "rev-vdW-DF2": 0.75}, "energy per atom over the bulk metal": {"r²SCAN+rVV10": 1.19, "PBEsol": 1.15, "rev-vdW-DF2": 0.99}, "binding per atom, against free atoms": {"r²SCAN+rVV10": 2.63, "PBEsol": 2.58, "rev-vdW-DF2": 2.38}, "binding against two clusters, of 3 and 2 atoms": {"r²SCAN+rVV10": 0.24, "PBEsol": 0.29, "rev-vdW-DF2": 0.19}}, "agreement_on_the_sign": {"heaped less flat, for the whole cluster (positive if flat is lower)": "all 3 methods agree", "binding per atom, against lone adatoms": "all 3 methods agree"}, "structures_in_r²SCAN+rVV10": {"surface_cell_ang": [[11.56, 0.0], [-1.57, 11.45]], "flat": {"shape": "planar", "raised_atoms": 0, "distances_between_neighbours_ang": [2.53, 2.57, 2.59, 2.66, 2.73], "each_atom's_nearest_in_the_slab_ang": ["N 2.16", "H 2.61, H 2.68", "N 2.24, H 2.41", "H 2.53, H 2.65", "N 2.27, H 2.56"], "heights_over_the_clean_slab's_highest_atom_but_H_ang": [0.73, 1.31, 0.53, 1.09, 0.54], "largest_move_of_a_slab_atom_but_H_ang": 0.58, "bader_charge_e": -0.49, "atoms'_Hirshfeld_moments_muB": [0.2, 0.3, 0.1, 0.2, 0.1], "moment_of_the_cell_muB": 1.0, "highest_filled_and_lowest_empty_level_on_the_mesh_from_the_vacuum_eV": [-4.1, -3.71], "binding_within_the_cluster_lifted_off_and_frozen_eV": 8.14, "binding_of_that_frozen_cluster_to_the_slab_eV": 5.01, "distance_to_its_periodic_image_ang": 5.2, "atoms_from_its_middle_ang": ["Au 1.37 -3.37 -0.11", "Au 2.10 -1.02 0.47", "Au -2.58 0.90 -0.31", "Au 0.08 0.56 0.25", "Au -0.97 2.93 -0.30"], "nearest_slab_atoms_ang": ["N 0.03 -4.91 -0.82", "N -4.05 -0.72 -0.78", "N 0.55 4.54 -0.81", "H -2.81 2.42 -2.16", "H -0.72 0.61 -2.14", "H 1.36 3.97 -0.51", "H -0.88 -4.54 -0.53", "H 4.15 0.28 -0.50", "H 2.26 1.87 -0.48", "H 1.34 -1.22 -2.10", "H -3.72 -1.55 -0.30", "H -1.44 5.60 -0.45", "H -4.97 -0.44 -0.41", "H 2.14 -6.04 -0.28", "H 3.32 -2.96 -2.12", "Si 0.14 -4.77 -2.59", "N -0.27 3.60 -3.31", "H -1.74 -2.49 -0.20", "Si -4.18 -0.89 -2.55", "N -0.78 0.81 -3.14", "N -2.98 2.73 -3.12", "Si 0.75 4.77 -2.57"]}, "heaped": {"shape": "planar", "raised_atoms": 1, "distances_between_neighbours_ang": [2.62, 2.62, 2.63, 2.66, 2.66, 2.66], "each_atom's_nearest_in_the_slab_ang": ["H 2.46, H 2.56", "H 2.63, H 2.94", "N 2.19", "H 2.42, H 2.54", "N 2.22"], "heights_over_the_clean_slab's_highest_atom_but_H_ang": [2.18, 1.15, 0.52, 1.04, 0.49], "largest_move_of_a_slab_atom_but_H_ang": 0.54, "bader_charge_e": -0.34, "atoms'_Hirshfeld_moments_muB": [0.4, 0.1, 0.0, 0.3, 0.0], "moment_of_the_cell_muB": 1.0, "highest_filled_and_lowest_empty_level_on_the_mesh_from_the_vacuum_eV": [-4.74, -3.96], "binding_within_the_cluster_lifted_off_and_frozen_eV": 8.83, "binding_of_that_frozen_cluster_to_the_slab_eV": 4.1, "distance_to_its_periodic_image_ang": 6.8, "atoms_from_its_middle_ang": ["Au 0.40 -2.30 1.11", "Au 0.11 0.14 0.08", "Au -2.39 0.63 -0.56", "Au 2.45 -1.06 -0.04", "Au -0.57 2.58 -0.59"], "nearest_slab_atoms_ang": ["N -4.01 -0.75 -1.03", "N 0.54 4.45 -1.05", "H 4.24 0.43 -0.71", "H 0.25 -4.20 -0.45", "H 1.41 -1.21 -2.35", "H -2.66 2.35 -2.44", "H -0.62 0.57 -2.41", "H -1.61 -2.56 -0.47", "H -3.67 -1.63 -0.63", "H 1.42 4.28 -0.57", "H 0.01 5.23 -0.64", "H -4.91 -0.46 -0.64", "H 2.34 1.89 -0.70", "N -0.22 3.62 -3.57", "H 3.48 -3.03 -2.35", "Si -4.13 -0.89 -2.80", "N -0.72 0.82 -3.39", "N -2.53 -1.29 -3.29", "N 5.14 0.70 -1.09", "Si 0.80 4.76 -2.79"]}}, "lone_adatom": {"binding_against_the_free_atom_eV": {"r²SCAN+rVV10": 1.38, "PBEsol": 1.22, "rev-vdW-DF2": 1.16}, "in_r²SCAN+rVV10": {"each_atom's_nearest_in_the_slab_ang": ["N 2.20"], "heights_over_the_clean_slab's_highest_atom_but_H_ang": [0.67], "largest_move_of_a_slab_atom_but_H_ang": 0.31, "bader_charge_e": -0.24, "atoms'_Hirshfeld_moments_muB": [0.7], "moment_of_the_cell_muB": 1.0, "highest_filled_and_lowest_empty_level_on_the_mesh_from_the_vacuum_eV": [-4.37, -2.77]}}, "free_atom's_unpaired_electrons": {"r²SCAN+rVV10": 1.0, "PBEsol": 1.0, "rev-vdW-DF2": 1.0, "HSE06+D3(BJ)": 1.0}, "bulk_metal_cohesive_energy_eV": {"r²SCAN+rVV10": 3.82, "PBEsol": 3.73, "rev-vdW-DF2": 3.37}, "clean_slab_in_r²SCAN+rVV10": {"band_edges_from_the_vacuum_on_a_2x2_mesh_through_Gamma_eV": [-4.8, -0.71]}, "other_runs": "Those of the lone adatom, the clean slab and the other references are in this pair's record of two atoms, and each smaller cluster's in its own.", "notes_on_the_results": {"doubts": ["Under the lone adatom, a slab atom over 4.5 Å away moved by 1.4 Å, so its energy may include a change of the surface itself.", "Under the flat cluster of 4, a slab atom over 4.5 Å away moved by 1.1 Å, so its energy may include a change of the surface itself."]}, "run_times": ["relaxations with a learned potential, and not DFT, 5 runs (125 atoms): 1 to 39 s each on one shared H100.", "search for a cluster's structures on the learned potential PET-MAD-S v1.6.0 (125 atoms): 1,946 s on 8 vCPUs (AMD EPYC).", "search for a cluster's structures on the learned potential PET-OMat-S v1.0.0 (125 atoms): 989 s on 8 vCPUs (AMD EPYC).", "r²SCAN+rVV10 points of a first look at a cluster, in the DFT code, 10 runs (125 atoms): 11 to 19 s each on one H100.", "r²SCAN+rVV10 points of a first look at a cluster (first steps chosen on PET-MAD-S v1.6.0, corrected to them), in the DFT code, 6 runs (125 atoms): 21 to 28 s each on one H100.", "r²SCAN+rVV10 points of a first look at a cluster (first steps chosen on PET-OMat-S v1.0.0, corrected to them), in the DFT code, 7 runs (125 atoms): 19 to 24 s each on one H100.", "r²SCAN+rVV10 points that relax a cluster (first steps chosen on PET-MAD-S v1.6.0, corrected to them), in the DFT code, 3 runs (125 atoms): 20 to 25 s each on one H100.", "r²SCAN+rVV10 points that relax a cluster (first steps chosen on PET-OMat-S v1.0.0, corrected to them), in the DFT code (125 atoms): 15 s on one H100.", "r²SCAN+rVV10 points that relax a cluster, in the DFT code, 3 runs (125 atoms): 14 to 21 s each on one H100.", "r²SCAN+rVV10 points that relax a cluster, with the search for lower states (first steps chosen on PET-MAD-S v1.6.0, corrected to them), in the DFT code, 2 runs (125 atoms): 40 to 47 s each on one H100.", "r²SCAN+rVV10 points that relax a cluster, with the search for lower states, in the DFT code (125 atoms): 44 s on one H100.", "PBEsol points that relax a cluster, with the search for lower states (first steps chosen on PET-MAD-S v1.6.0, corrected to them), in the DFT code (125 atoms): 41 s on one H100.", "rev-vdW-DF2 points that relax a cluster, with the search for lower states (first steps chosen on PET-MAD-S v1.6.0, corrected to them), in the DFT code (125 atoms): 39 s on one H100.", "r²SCAN+rVV10 single points of a cluster lifted off its slab, with the search for lower states, in the DFT code, 2 runs (5 atoms): 10 to 15 s each on one H100.", "PBEsol points that relax a cluster, with the search for lower states, in the DFT code (125 atoms): 54 s on one H100.", "rev-vdW-DF2 points that relax a cluster, with the search for lower states, in the DFT code (125 atoms): 26 s on one H100."]}